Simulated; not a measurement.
{"formula": "Ta3Al2", "space_group": "P4_132", "property": "plasma frequency and Fermi velocity", "method": {"name": "r²SCAN", "program": "The DFT code and BoltzTraP2 26.3.1", "known_error": "In our tests on 28 metals, its plasma frequencies missed the measured ones by 13% in the median and were mostly too high, most of all in the magnets Fe and FeSn, at 1.7 and 2.6 times the measured."}, "notes": ["BoltzTraP2 interpolated the bands from 408 irreducible k-points. The sums over the Fermi surface are at 300 K, without spin–orbit coupling. The plasma frequency is Drude's, unscreened. All electrons are taken to have one mean free path λ, which isn't calculated. Correlations that make electrons heavier are left out."], "caution": "The crystal's structure or ground state is in some doubt; see the notes after the results.", "structure": {"cell": {"a": 6.943}, "sites": [["Ta", "12d", 0.125, 0.2059, 0.4559], ["Al", "8c", 0.0658, 0.0658, 0.0658]], "relaxed_in": "r²SCAN", "starting_structure": "a guess, made by putting other elements into another crystal's structure, and relaxing or resizing it with learned potentials"}, "values": {"plasma_frequency_eV": 1.71, "rms_fermi_velocity_1e5_m_per_s": 1.74, "resistivity_times_mean_free_path_1e-16_ohm_m2": 32.5}, "ground_state": {"method": "r²SCAN", "program": "dft", "energy_above_hull_meV_per_atom": 8, "magnetic_order": "none"}, "notes_on_the_results": {"notes": ["On their own k-mesh, these sums have 0.62 states per eV and atom at the Fermi level.", "The remaining notes are on the crystal's structure and ground state.", "Learned potentials relaxed some other structures of this formula and put them higher, and DFT didn't calculate them, so one may still be lower."]}, "run_times": {"this_property": ["r²SCAN single point with band energies (20 atoms, 128 k-points, bands at 19 k-points): 22 s on 4 vCPUs (AMD EPYC).", "r²SCAN single point with band energies, 8 runs (20 atoms, 128 k-points): from 12 s (bands at 40 k-points) to 59 s (bands at 320 k-points) on 16 vCPUs (AMD EPYC), summing to 5.1 min.", "BoltzTraP2, band interpolation and Boltzmann transport, 5 runs (20 atoms, 8 bands): from 2 s (84 irreducible k-points) to 5 s (408 irreducible k-points) on 4 vCPUs (AMD EPYC), summing to 16 s.", "Together these used 84 vCPU-minutes."]}}